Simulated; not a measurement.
{"series": "Ordered monolayers: R–OH → RO* + ½ H₂; bare Rh(111); 5.36 molecules per nm²", "what_changes": "the tail", "about": "These values are gathered from the members' own records, and the series may have further members that aren't given here. A pair of members is compared in the methods that have both. The methods disagree on it if two put it in opposite orders, each by more than any stated margin, and it's otherwise too close to tell if one is within that margin. Signs are counted likewise. A percentage is null where the mean size is within the margin. Agreement between methods doesn't show that they're right.", "quantities": [{"quantity": "the energy of the equation, per molecule, in eV", "methods_and_checks": ["Plane-wave PAW DFT in VASP 6.6.1, at 0 K with no vibrations. rev-vdW-DF2 relaxed the structures, and r²SCAN+rVV10, optB88-vdW and BEEF-vdW are single points on those. These calculations missed our marks against measured monolayers, as their changes of work function are off by 69 to 87%, mostly too negative, and their energies are unchecked. A second, harder search of 55 random layers found a packing over 0.1 eV lower for 3 of them, by up to 0.3 eV (16%). It moved their changes of work function, which depend strongly on the packing, by about 0.14 eV (12%) on average, and by up to 1.6 eV."], "members": [{"member": "R = butyl", "rev-vdW-DF2": -0.48, "r²SCAN+rVV10": -0.61, "optB88-vdW": -0.66, "BEEF-vdW": -0.07}, {"member": "R = octyl", "rev-vdW-DF2": -0.8, "r²SCAN+rVV10": -0.9, "optB88-vdW": -1.12, "BEEF-vdW": -0.4}, {"member": "R = dodecyl", "rev-vdW-DF2": -1.13, "r²SCAN+rVV10": -1.23, "optB88-vdW": -1.58, "BEEF-vdW": -0.72}, {"member": "R = octadecyl", "rev-vdW-DF2": -1.62, "r²SCAN+rVV10": -1.71, "optB88-vdW": -2.27, "BEEF-vdW": -1.19}], "agreement": {"margin": 0.1, "all methods": {"on_each_member's_sign": {"agree": 3, "disagree": 0, "too_close_to_tell": 1}, "on_each_pair's_order": {"agree": 6, "disagree": 0}}, "r²SCAN+rVV10 against rev-vdW-DF2": {"on_each_member's_sign": {"agree": 4, "disagree": 0}, "on_each_pair's_order": {"agree": 6, "disagree": 0}, "mean_difference": -0.105, "mean_absolute_difference_as_percent_of_the_mean_size": 10.4, "mean_absolute_difference_in_changes_between_members_as_percent_of_their_mean_size": 3.2}, "optB88-vdW against rev-vdW-DF2": {"on_each_member's_sign": {"agree": 4, "disagree": 0}, "on_each_pair's_order": {"agree": 6, "disagree": 0}, "mean_difference": -0.4, "mean_absolute_difference_as_percent_of_the_mean_size": 39.7, "mean_absolute_difference_in_changes_between_members_as_percent_of_their_mean_size": 41.1}, "BEEF-vdW against rev-vdW-DF2": {"on_each_member's_sign": {"agree": 3, "disagree": 0, "too_close_to_tell": 1}, "on_each_pair's_order": {"agree": 6, "disagree": 0}, "mean_difference": 0.413, "mean_absolute_difference_as_percent_of_the_mean_size": 40.9, "mean_absolute_difference_in_changes_between_members_as_percent_of_their_mean_size": 2.4}}}, {"quantity": "the change of work function, in eV", "methods_and_checks": ["Plane-wave PAW DFT in VASP 6.6.1, at 0 K with no vibrations. rev-vdW-DF2 relaxed the structures, and r²SCAN+rVV10, optB88-vdW and BEEF-vdW are single points on those. These calculations missed our marks against measured monolayers, as their changes of work function are off by 69 to 87%, mostly too negative, and their energies are unchecked. A second, harder search of 55 random layers found a packing over 0.1 eV lower for 3 of them, by up to 0.3 eV (16%). It moved their changes of work function, which depend strongly on the packing, by about 0.14 eV (12%) on average, and by up to 1.6 eV."], "members": [{"member": "R = butyl", "rev-vdW-DF2": -1.64, "r²SCAN+rVV10": -1.55, "optB88-vdW": -1.6, "BEEF-vdW": -1.44}, {"member": "R = octyl", "rev-vdW-DF2": -1.66, "r²SCAN+rVV10": -1.57, "optB88-vdW": -1.61, "BEEF-vdW": -1.45}, {"member": "R = dodecyl", "rev-vdW-DF2": -1.67, "r²SCAN+rVV10": -1.58, "optB88-vdW": -1.62, "BEEF-vdW": -1.46}, {"member": "R = octadecyl", "rev-vdW-DF2": -1.66, "r²SCAN+rVV10": -1.56, "optB88-vdW": -1.61, "BEEF-vdW": -1.46}], "agreement": {"margin": 0.3, "all methods": {"on_each_member's_sign": {"agree": 4, "disagree": 0}, "on_each_pair's_order": {"agree": 0, "disagree": 0, "too_close_to_tell": 6}}, "r²SCAN+rVV10 against rev-vdW-DF2": {"on_each_member's_sign": {"agree": 4, "disagree": 0}, "on_each_pair's_order": {"agree": 0, "disagree": 0, "too_close_to_tell": 6}, "mean_difference": 0.0925, "mean_absolute_difference_as_percent_of_the_mean_size": 5.6, "mean_absolute_difference_in_changes_between_members_as_percent_of_their_mean_size": null}, "optB88-vdW against rev-vdW-DF2": {"on_each_member's_sign": {"agree": 4, "disagree": 0}, "on_each_pair's_order": {"agree": 0, "disagree": 0, "too_close_to_tell": 6}, "mean_difference": 0.0475, "mean_absolute_difference_as_percent_of_the_mean_size": 2.9, "mean_absolute_difference_in_changes_between_members_as_percent_of_their_mean_size": null}, "BEEF-vdW against rev-vdW-DF2": {"on_each_member's_sign": {"agree": 4, "disagree": 0}, "on_each_pair's_order": {"agree": 0, "disagree": 0, "too_close_to_tell": 6}, "mean_difference": 0.205, "mean_absolute_difference_as_percent_of_the_mean_size": 12.4, "mean_absolute_difference_in_changes_between_members_as_percent_of_their_mean_size": null}}}]}